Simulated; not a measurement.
{"formula": "Ra5GeBr5", "space_group": "C2/m", "property": "Bader charges", "method": {"name": "r²SCAN+rVV10, with Bader's analysis of the density", "program": "our DFT code", "known_error": "In our tests on over 100 crystals, our DFT code's and VASP's mean charges of an element differed by 0.01 e in the median, and by about 0.3 e at most, in perchlorates, where our DFT code's match a calculation with all the electrons."}, "notes": ["Sites are numbered by element in the order of the structure's list, and are given only where an element's atoms differ by 0.05 e or more.", "A Bader charge is not an oxidation state: in a salt it's usually smaller, and in an alloy it also counts how the atoms share the space.", "Our own script averages the atoms' charges, and gives any maximum of the density on a bond between two like atoms of a non-metal or metalloid to those atoms.", "Electrons between the atoms, as in an electride, count as an atom's unless the density has a maximum there.", "The values leave out spin–orbit coupling.", "The remaining notes are on the crystal's structure and ground state.", "Nearly all the compounds of Ra from which the hull is built are copies of like elements' compounds, so a missing competing phase is likelier than usual."], "values": {"mean_charges_e": {"Ra": 1.35, "Ge": -2.26, "Br": -0.9}, "charges_of_unlike_sites_e": {"Ra1": 1.32, "Ra2": 1.37, "Ra3": 1.35}, "mean_basin_volumes_Å3": {"Ra": 36.4, "Ge": 55.2, "Br": 46.1}}, "structure": {"cell": {"a": 15.395, "b": 6.832, "c": 9.7, "beta": 108.44}, "sites": [["Ra", "2a", 0, 0, 0], ["Ra", "4i", 0.3433, 0, 0.6783], ["Ra", "4i", 0.3426, 0, 0.1634], ["Ge", "2b", 0, 0.5, 0], ["Br", "2d", 0, 0.5, 0.5], ["Br", "4i", 0.1717, 0, 0.3388], ["Br", "4i", 0.1698, 0, 0.8307]], "relaxed_in": "r²SCAN+rVV10", "starting_structure": "a guess, made by putting other elements into another crystal's structure, with its cell estimated from like compounds, by learned potentials and a fit to DFT's volumes"}, "ground_state": {"method": "r²SCAN+rVV10", "program": "our DFT code", "energy_above_hull_meV_per_atom": 71, "magnetic_order": "none"}, "notes_on_the_results": {"notes": ["The basins leave out 3% of the cell, where the density is under 0.001 electrons per bohr³."]}, "run_times": {"this_property": ["Our DFT code, r²SCAN+rVV10 single point with Bader charges (11 atoms, 200 k-points): 43 s on 16 vCPUs (Intel Xeon)."]}}